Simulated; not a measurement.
{"formula": "FrIBr6", "space_group": "C2/m", "property": "relaxed structure and formation energy", "method": {"name": "r²SCAN+rVV10", "program": "dft", "known_error": "On compounds with a large volume per atom in our tests, it missed measured formation enthalpies by 0.06 eV per atom and volumes by 1.7% on average."}, "notes": ["The values with spin–orbit coupling rest on a further run, with no atom moved. All the others leave it out.", "The hull is built from a list of measured and predicted phases of these elements, in the same method. Most of those were relaxed by a learned potential and then loosely by DFT, which in a few left the potential's cell as it was.", "A label such as Br1 counts that element's sites, in the structure's order.", "Our list of phases has no other structure of this formula, so none was compared.", "Nearly all the compounds of Fr from which the hull is built are copies of like elements' compounds, so a missing competing phase is likelier than usual.", "Francium has no stable isotope, so this crystal is radioactive.", "The gap of a halide in r²SCAN+rVV10 is typically 25 to 35% too narrow, by our tests.", "With spin–orbit coupling a gap in r²SCAN+rVV10 is usually too narrow, so it needn't be nearer the real one than the gap without."], "structure": {"cell": {"a": 9.073, "b": 11.287, "c": 6.41, "beta": 106.22}, "sites": [["Fr", "2a", 0, 0, 0], ["I", "2d", 0, 0.5, 0.5], ["Br", "4i", 0.2249, 0, 0.5818], ["Br", "8j", 0.1653, 0.3072, 0.86]], "relaxed_in": "r²SCAN+rVV10", "before_relaxation": {"source": "a guess, made by putting other elements into another crystal's structure, with its cell estimated from like compounds, by learned potentials and a fit to DFT's volumes", "space_group": "C2/m", "cell": {"a": 9.92, "b": 11.708, "c": 6.994, "beta": 114.26}, "sites": [["Fr", "2a", 0, 0, 0], ["I", "2d", 0, 0.5, 0.5], ["Br", "4i", 0.2513, 0, 0.57], ["Br", "8j", 0.1693, 0.3108, 0.8614]]}}, "values": {"formation_energy_eV_per_atom": -0.512, "energy_above_hull_meV_per_atom": 57, "band_gap_eV": 1.16, "gap_is_direct": true, "least_direct_gap_eV": 1.16, "density_g_per_cm3": 4.37, "volume_Å3_per_atom": 39.39, "magnetic_order": "none", "formation_energy_with_spin_orbit_eV_per_atom": -0.51, "band_gap_with_spin_orbit_eV": 1.05, "least_direct_gap_with_spin_orbit_eV": 1.05, "dimensions_of_bonding": 3, "is_polar": false, "nearest_neighbours_Å": {"Br–Br": 2.39, "I–Br": 2.69, "Fr–Br": 3.64}, "neighbours": {"Fr": "12 Br at 3.64 to 3.98 Å", "I": "6 Br (2 at 2.69 and 4 at 3.22 Å, the nearest two 180° apart)", "Br1": "1 I at 2.69 Å and 2 Fr at 3.72 and 3.80 Å", "Br2": "1 Br at 2.39 Å, 1 I at 3.22 Å (Br–Br–I 167°) and 2 Fr at 3.64 and 3.98 Å"}, "lowest_mixture_of_other_formulas": [{"formula": "FrIBr4", "space_group": "C2/c", "share_of_atoms": 0.75, "formation_energy_eV_per_atom": -0.759, "structure_is_by_analogy": true}, {"formula": "Br2", "share_of_atoms": 0.25}], "energy_above_that_mixture_meV_per_atom": 57}, "notes_on_the_results": {"notes": ["DFT reaches this structure both by itself and after a learned potential has taken the relaxation's first steps. No distortion of lower symmetry was looked for, except any that an order of spins or orbitals brings, so the crystal may be unstable against one.", "The formation energy is relative to bcc Fr (a calculated form, as the solid has never been made), solid I₂ and solid Br₂.", "No moments survive from a start with parallel spins.", "The band gap is direct, at the zone-boundary point k = (0, 1, 0). Here k is in the reciprocal axes of the conventional cell."]}, "run_times": {"relaxation_and_ground_state": ["The learned potential PET-MAD, first guess at the structure, which DFT may not use (8 atoms): 10 s on 4 vCPUs (AMD EPYC).", "r²SCAN+rVV10 single point, 3 runs (8 atoms): from 31 s (24 k-points) to 70 s (24 k-points, spin-polarised) on 4 vCPUs (Intel Xeon), summing to 2.9 min.", "r²SCAN+rVV10 relaxation, 2 runs (8 atoms): 48 s (150 k-points, 5 steps) and 63 s (36 k-points, 10 steps) on 16 vCPUs (Intel Xeon).", "r²SCAN+rVV10 relaxation, 2 runs (8 atoms): 59 s (3×3×3 k-mesh, 3 steps) and 2.9 min (18 k-points, 8 steps) on 4 vCPUs (Intel Xeon).", "r²SCAN+rVV10 single point with band energies (8 atoms, 36 k-points, bands at 92 k-points): 24 s on 16 vCPUs (Intel Xeon).", "r²SCAN+rVV10 single point with band energies, 5 runs (8 atoms, 36 k-points): from 32 s (bands at 23 k-points) to 37 s (bands at 25 k-points) on 4 vCPUs (Intel Xeon), summing to 3.0 min.", "r²SCAN+rVV10+SOC single point with band energies, 2 runs (8 atoms, 24 k-points): 34 s (bands at 12 k-points) and 3.0 min (with a search for the band edges over many further k-points) on 16 vCPUs.", "Together these used 2.2 vCPU-hours."]}}